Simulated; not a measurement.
{"formula": "Hf2GaGe3", "space_group": "Amm2", "property": "orbital make-up of the electronic states", "method": {"name": "r²SCAN, with Löwdin's projections of the states", "program": "our DFT code", "known_error": "In our tests on 61 crystals, our DFT code and VASP agreed within 0.05 eV on a centre and 1 point on a share nine times in ten, but another choice of orbitals often changes a share by 10 to 60% of itself, and typically moves a centre by 0.1 eV, or by 0.3 for an early metal's d and 0.7 for a metal's p."}, "notes": ["Our DFT code projects the states on free atoms' orbitals, made orthogonal by Löwdin's method, and our own script averages over energy, so counts and shares are approximate.", "A shell's centre is the mean energy of the middle 80% of its filled states, over all its element's atoms, and its marks are the means around their 10% and 90% points. Its count includes its share of the bonds, so a formally empty shell has one too.", "Energies are from the Fermi level, and states are counted down to −17 eV. A shell may have gaps between its marks, so its centre is a mean and needn't be a level. Weight in a distant band can pull a mark far out, and the centre too.", "Densities of states are of both spins, and are converged to about 5%, except beside narrow peaks and in dips. Those at the Fermi level are averaged over about 0.1 eV, so beside a steep edge they take in its tail.", "The rest of the states lies in shells that aren't named, such as most elements' outer s, or in no orbital, as between the atoms. Most metals' empty p shells aren't projected on, so their neighbours' counts and shares take in part of that weight.", "These states are calculated without spin–orbit coupling, which would split Hf 5d."], "structure": {"cell": {"a": 3.756, "b": 3.786, "c": 14.878}, "sites": [["Hf", "2a", 0, 0, 0], ["Hf", "2b", 0.5, 0, 0.2046], ["Ga", "2a", 0, 0, 0.3519], ["Ge", "2a", 0, 0, 0.6639], ["Ge", "2b", 0.5, 0, 0.5394], ["Ge", "2b", 0.5, 0, 0.8526]], "relaxed_in": "r²SCAN", "starting_structure": "a guess, made by putting other elements into another crystal's structure, and relaxing or resizing it with learned potentials"}, "values": {"filled_shells": {"Hf 5d": {"electrons_per_atom": 3.3, "centre_eV": -2.76, "lower_mark_eV": -7.9, "upper_mark_eV": -0.6}, "Ga 4s": {"electrons_per_atom": 1.1, "centre_eV": -6.53, "lower_mark_eV": -10.7, "upper_mark_eV": -2.7}, "Ga 4p": {"electrons_per_atom": 2.1, "centre_eV": -3.87, "lower_mark_eV": -10.1, "upper_mark_eV": -0.8}, "Ge 4s": {"electrons_per_atom": 1.3, "centre_eV": -8.88, "lower_mark_eV": -11.7, "upper_mark_eV": -3.9}, "Ge 4p": {"electrons_per_atom": 2.7, "centre_eV": -3.61, "lower_mark_eV": -8.1, "upper_mark_eV": -1.3}}, "states_at_the_fermi_level_per_eV_per_atom": 0.23, "mean_states_per_eV_per_atom_in_ranges_from_the_fermi_level": {"−1.5 to 0 eV": 0.43, "−0.3 to 0 eV": 0.28, "0 to 0.3 eV": 0.22, "0 to 1.5 eV": 0.29}, "shares_at_the_fermi_level_percent": {"Hf 5d": 60, "Ge 4p": 23, "Ga 4p": 10, "Ge 4s": 3, "Ga 4s": 2, "the rest": 3}, "states_at_the_fermi_level_per_eV_per_atom_of_its_element": {"Hf 5d": 0.41, "Ga 4s": 0.022, "Ga 4p": 0.14, "Ge 4s": 0.013, "Ge 4p": 0.1}}, "ground_state": {"method": "r²SCAN", "program": "our DFT code", "energy_above_hull_meV_per_atom": 0, "magnetic_order": "none"}, "notes_on_the_results": {"notes": ["Within 1.5 eV of the Fermi level the density of states, per eV and atom and averaged over about 0.1 eV, is highest (0.66) at −1.30 eV. Within 1.5 eV of the Fermi level it is lowest (0.12) at +0.65 eV."]}, "run_times": {"this_property": ["Our DFT code, r²SCAN single point with density of states (6 atoms, 10×10×10 k-mesh, 18×18×18 k-mesh for the density of states): 68 s on 16 vCPUs (AMD EPYC)."]}}